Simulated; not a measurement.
{"formula": "Gd(SeO4)F", "space_group": "Pnma", "property": "relaxed structure and formation energy", "method": {"name": "r²SCAN", "program": "dft", "known_error": "On oxides and halides in our tests, it missed measured formation enthalpies by 0.07 eV per atom and volumes by 1% on average. Its competing phases and elements may have used any of our builds. Put on one zero, their energies agreed within 0.13 meV per atom in nine of ten, but about one magnetic run in fifty ended in another state."}, "notes": ["A learned potential took the relaxation's first steps, and DFT finished it. No distortion of lower symmetry was looked for, except any that an order of spins or orbitals brings, so the crystal may be unstable against one.", "The hull is built from a list of measured and predicted phases of these elements, in the same method. Most of those were relaxed by a learned potential and then loosely by DFT, which in a few left the potential's cell as it was.", "A label such as O1 counts that element's sites, in the structure's order.", "Our list of phases has no other structure of this formula, so none was compared.", "The gap in r²SCAN is typically 20 to 30% too narrow, by our tests.", "r²SCAN can choose the wrong magnetic order, or give one to a crystal that really has none."], "caution": "Some of these results are doubtful; see the notes after them.", "values": {"formation_energy_eV_per_atom": -2.221, "energy_above_hull_meV_per_atom": 0, "cohesive_energy_eV_per_atom": 4.91, "band_gap_eV": 4.75, "gap_is_direct": true, "least_direct_gap_eV": 4.75, "density_g_per_cm3": 5.11, "volume_Å3_per_atom": 14.82, "magnetic_order": "antiferromagnetic", "kind_of_order_is_decided_in_this_method": false, "net_moment_μB_per_formula_unit": 0.0, "dimensions_of_bonding": 3, "is_polar": false, "nearest_neighbours_Å": {"Se–O": 1.62, "Gd–F": 2.23}, "neighbours": {"Gd": "2 F at 2.23 and 2.27 Å and 6 O at 2.34 to 2.64 Å", "Se": "4 O (1 at 1.62, 1 at 1.63 and 2 at 1.66 Å) [SeO₄ tetrahedron, angles 100 to 114°]", "O1": "1 Se at 1.63 Å and 1 Gd at 2.36 Å", "O2": "1 Se at 1.62 Å and 1 Gd at 2.34 Å", "O3": "1 Se at 1.66 Å and 2 Gd at 2.35 and 2.64 Å", "F": "2 Gd at 2.23 and 2.27 Å (167° apart)"}, "lowest_mixture_of_other_formulas": [{"formula": "Gd2(SeO4)3", "space_group": "R-3c", "share_of_atoms": 0.809, "formation_energy_eV_per_atom": -1.682, "structure_is_by_analogy": true}, {"formula": "GdF3", "space_group": "Pnma", "share_of_atoms": 0.191, "formation_energy_eV_per_atom": -4.412, "structure_is_by_analogy": true}], "energy_above_that_mixture_meV_per_atom": -19}, "structure": {"cell": {"a": 8.549, "b": 7.224, "c": 6.718}, "sites": [["Gd", "4c", 0.045, 0.25, 0.1524], ["Se", "4c", 0.4016, 0.25, 0.8137], ["O", "4c", 0.0264, 0.25, 0.5034], ["O", "4c", 0.2208, 0.25, 0.8851], ["O", "8d", 0.0665, 0.574, 0.1607], ["F", "4c", 0.2885, 0.25, 0.2886]], "relaxed_in": "r²SCAN", "before_relaxation": {"source": "a guess, made by putting other elements into another crystal's structure, and relaxing or resizing it with learned potentials", "space_group": "Pnma", "cell": {"a": 8.546, "b": 7.228, "c": 6.724}, "sites": [["Gd", "4c", 0.0466, 0.25, 0.1513], ["Se", "4c", 0.4049, 0.25, 0.8155], ["O", "4c", 0.0306, 0.25, 0.5017], ["O", "4c", 0.2231, 0.25, 0.8862], ["O", "8d", 0.0636, 0.5733, 0.1622], ["F", "4c", 0.2904, 0.25, 0.2864]]}}, "notes_on_the_results": {"notes": ["The lowest orders that were compared lie within 1 meV per magnetic atom of each other, so in this method the crystal would order only below about 10 K, if at all, unless other pairs of spins couple more strongly.", "Through its 6 O and 2 F, Gd shares edges with 2 Gd and 1 Se, and corners with 2 Gd and 4 Se. Through its 4 O, Se shares an edge with 1 Gd, and corners with 4 Gd.", "The formation energy is relative to ferromagnetic hcp Gd, trigonal Se, O₂ molecules and F₂ molecules.", "The relaxed crystal is itself among the listed phases, one built by analogy with a form of GdSO₄F.", "The magnetic order is undecided, since the lowest states are too close to rank with confidence.", "The band gap is direct, at Γ."]}, "run_times": {"relaxation_and_ground_state": ["The learned potential PET-OMat, first guess at the structure, which DFT may not use (28 atoms): 10 s on 4 vCPUs (Intel Xeon).", "r²SCAN single point, 5 runs (28 atoms, spin-polarised): from 38 s (24 k-points, light settings) to 66 s (32 k-points, light settings) on 4 vCPUs (Intel Xeon), summing to 4.3 min.", "r²SCAN single point, 13 runs (spin-polarised): from 14 s (28 atoms, 24 k-points, light settings) to 60 s (28 atoms, 96 k-points) on 16 vCPUs (Intel Xeon), summing to 6.8 min.", "r²SCAN relaxation (28 atoms, 24 k-points, spin-polarised, 7 steps): 34 s on 16 vCPUs (Intel Xeon).", "r²SCAN single point with band energies, 2 runs (28 atoms, 96 k-points, spin-polarised): 39 s (bands at 6 k-points) and 3.4 min (bands at 74 k-points) on 16 vCPUs (Intel Xeon).", "Together these used 3.3 vCPU-hours."]}}